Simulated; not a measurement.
{"series": "Paramagnetic Re on a cation's site, where that cation's formal charge and the defect's charge add to +4, with S = 1/2", "what_changes": "the host or the site, and with them perhaps the atom that holds the spin", "about": "These values are gathered from the members' own records, and the series may have further members that aren't given here. A pair of members is compared in the methods that have both. The methods disagree on it if two put it in opposite orders, each by more than any stated margin, and it's otherwise too close to tell if one is within that margin. Signs are counted likewise. A percentage is null where the mean size is within the margin. Agreement between methods doesn't show that they're right.", "quantities": [{"quantity": "the net spin in the space that is nearer to the guest than to any other atom, in electrons", "methods_and_checks": ["These are calculated by DFT in VASP, in HSE06, a dielectric-dependent PBE0, r²SCAN and PBEsol, all at HSE06's static structure, with no spin–orbit coupling. Even in the hybrids, a small isotropic part can be off by tens of per cent or more for that reason, as each record's tests on radicals show. Each cell has one k-point. For the same spin density a coupling goes as 1/S. Against measured couplings, HSE06's median error in size was 7% for nuclei other than transition-metal guests' own, which passed our check, and 39% for those, which missed it: d³ and d⁵ ions were too small, and the d⁷ and d⁸ ions of Co, Ni and Cu too large."], "members": [{"member": "Re_Al(+1) in wurtzite AlN", "HSE06": 0.746, "DD-PBE0": 0.743, "r²SCAN": 0.722, "PBEsol": 0.675}, {"member": "Re_Ga(+1) in wurtzite GaN", "HSE06": 0.738, "DD-PBE0": 0.725, "r²SCAN": 0.712, "PBEsol": 0.673}, {"member": "Re_Si(0) in α-quartz SiO₂", "HSE06": 0.735, "DD-PBE0": 0.755, "r²SCAN": 0.724, "PBEsol": 0.689}, {"member": "Re_Si(0) in β-Si₃N₄", "HSE06": 0.71, "DD-PBE0": 0.709, "r²SCAN": 0.691, "PBEsol": 0.635}], "agreement": {"margin": 0.02, "all methods": {"on_each_member's_sign": {"agree": 4, "disagree": 0}, "on_each_pair's_order": {"agree": 2, "disagree": 0, "too_close_to_tell": 4}}, "DD-PBE0 against HSE06": {"on_each_member's_sign": {"agree": 4, "disagree": 0}, "on_each_pair's_order": {"agree": 2, "disagree": 0, "too_close_to_tell": 4}, "mean_difference": 0.00075, "mean_absolute_difference_as_percent_of_the_mean_size": 1.3, "mean_absolute_difference_in_changes_between_members_as_percent_of_their_mean_size": null}, "r²SCAN against HSE06": {"on_each_member's_sign": {"agree": 4, "disagree": 0}, "on_each_pair's_order": {"agree": 3, "disagree": 0, "too_close_to_tell": 3}, "mean_difference": -0.02, "mean_absolute_difference_as_percent_of_the_mean_size": 2.7, "mean_absolute_difference_in_changes_between_members_as_percent_of_their_mean_size": null}, "PBEsol against HSE06": {"on_each_member's_sign": {"agree": 4, "disagree": 0}, "on_each_pair's_order": {"agree": 3, "disagree": 0, "too_close_to_tell": 3}, "mean_difference": -0.0642, "mean_absolute_difference_as_percent_of_the_mean_size": 8.8, "mean_absolute_difference_in_changes_between_members_as_percent_of_their_mean_size": null}}}]}